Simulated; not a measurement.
{"formula": "Ag2HgO4", "space_group": "I4_1/a", "property": "effective masses", "method": {"name": "r²SCAN without spin–orbit coupling or phonons, as the bare bands' conductivity masses, averaged over each edge's carriers at 300 K", "program": "The DFT code and BoltzTraP2 26.3.1"}, "notes": ["A carrier's mass is the harmonic mean over directions.", "The distance to the next band is the least at one k-point, among the states within 0.1 eV of the edge.", "Spin–orbit coupling on its heavy atoms can change the masses markedly.", "Coordinates of k are in the reciprocal axes of the conventional cell.", "The remaining notes are on the crystal's structure and ground state.", "In our tests on oxides and fluorides of Cu or Ag that is beyond divalent, the gap in r²SCAN was typically 45 to 65% narrower than HSE06's, which may itself be too wide."], "caution": "Some of these results are doubtful; see the notes after them.", "values": {"electron_mass_mₑ": 2.7, "electron_masses_by_direction_mₑ": {"in the ab plane": 2.2, "along c": 4.6}, "electron_density_of_states_mass_mₑ": 4.1, "effective_density_of_conduction_states_at_300_K_per_cm3": 2.1e+20, "conduction_bottom_at": "near k = (0, 0, 0.37)", "distance_to_the_next_conduction_band_eV": 0.62, "hole_mass_mₑ": 4.1, "hole_masses_by_direction_mₑ": {"in the ab plane": 3.2, "along c": 9.4}, "hole_density_of_states_mass_mₑ": 12, "effective_density_of_valence_states_at_300_K_per_cm3": 1e+21, "valence_top_at": "near k = (0.59, 0.07, 0)", "distance_to_the_next_valence_band_eV": 0.01}, "structure": {"origin_choice": 2, "cell": {"a": 5.954, "c": 10.127}, "sites": [["Ag", "8c", 0, 0, 0], ["Hg", "4b", 0, 0.25, 0.625], ["O", "16f", 0.1525, 0.0439, 0.826]], "relaxed_in": "r²SCAN", "starting_structure": "a guess, made by putting other elements into a structure that a learned potential had relaxed, and scaling its cell"}, "ground_state": {"method": "r²SCAN", "program": "dft", "energy_above_hull_meV_per_atom": 40, "magnetic_order": "none"}, "notes_on_the_results": {"notes": ["HSE06 puts the conduction bottom at Γ, so the electrons' masses may differ from these.", "HSE06 puts the valence top at Γ, so the holes' masses may differ from these.", "The gap of these bands, 0.91 eV, is well under HSE06's with spin–orbit coupling, 1.87, so their edges may be other states than the real ones, or have other shapes."], "on_the_method": {"known_error": "We have no test on bands as narrow as its holes', whose masses depend strongly on the functional, and whose real carriers often hop as small polarons."}}, "run_times": {"this_property": ["r²SCAN single point with band energies, 3 runs (14 atoms, 128 k-points): from 13 s (bands at 1 k-point) to 23 s (bands at 48 k-points) on 4 vCPUs (Intel Xeon), summing to 55 s.", "r²SCAN single point with band energies, 4 runs (14 atoms, 128 k-points): from 12 s (bands at 277 k-points) to 23 s (bands at 320 k-points) on 16 vCPUs (Intel Xeon), summing to 67 s.", "BoltzTraP2, band interpolation and Boltzmann transport (14 atoms, 6 bands, 594 irreducible k-points): 41 s on 4 vCPUs (AMD EPYC).", "Together these used 24 vCPU-minutes."]}}